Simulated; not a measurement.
{"series": "Adsorption of compounds of Hf on a free monolayer of MoS₂", "what_changes": "the ligands", "about": "These values are gathered from the members' own records, and the series may have further members that aren't given here. A pair of members is compared in the methods that have both. The methods disagree on it if two put it in opposite orders, each by more than any stated margin, and it's otherwise too close to tell if one is within that margin. Signs are counted likewise. A percentage is null where the mean size is within the margin. Agreement between methods doesn't show that they're right.", "quantities": [{"quantity": "adsorption energy, in eV", "methods_and_checks": ["Plane-wave PAW DFT, with one adsorbate in a periodic slab's cell. A learned potential proposed the poses, r²SCAN+rVV10 relaxed the best, and the other functionals took its lowest structure, which they relaxed again on metals and left as it was elsewhere, so another form may be lower in them. Each value is for the lowest structure found in which the adsorbate stays whole, counted from the clean slab and the free adsorbate, and is negative for binding. A member that reacted in every start, or in effect in its lowest structure, is missing. Reactions weren't searched for and no barrier was calculated, so a member with no remark on a lower product may be only metastable too. Members can also differ in their cell, as each one's coverage shows, and unlike surfaces in their slab's thickness and in how fully they're ended."], "members": [{"member": "HfCl4", "note": "0.7 per nm²; no bond to the surface; its class is unchecked against measurements", "r²SCAN+rVV10": -0.44, "rev-vdW-DF2": -0.42, "RPBE-D3": -0.49, "HSE06-D3": -0.76, "ωB97M-V": -0.54}, {"member": "HfI4", "note": "0.7 per nm²; no bond to the surface; its class is unchecked against measurements", "r²SCAN+rVV10": -0.56, "rev-vdW-DF2": -0.55, "RPBE-D3": -0.69, "HSE06-D3": -1.1, "ωB97M-V": -0.71}, {"member": "Hf(NMe2)4", "note": "0.7 per nm²; Hf partly bonded to the surface's S at 3.43 Å; its class is unchecked against measurements", "r²SCAN+rVV10": -0.74, "rev-vdW-DF2": -0.67, "RPBE-D3": -0.76, "HSE06-D3": -1.08, "ωB97M-V": -0.86}, {"member": "HfCp(NMe2)3", "note": "0.7 per nm²; no bond to the surface; its class is unchecked against measurements", "r²SCAN+rVV10": -0.75, "rev-vdW-DF2": -0.71, "RPBE-D3": -0.84, "HSE06-D3": -1.07, "ωB97M-V": -0.91}, {"member": "Hf(NEtMe)4", "note": "0.7 per nm²; no bond to the surface; its class is unchecked against measurements", "r²SCAN+rVV10": -0.87, "rev-vdW-DF2": -0.84, "RPBE-D3": -0.97, "HSE06-D3": -1.23, "ωB97M-V": -1.03}], "agreement": {"margin": 0.05, "all methods": {"on_each_member's_sign": {"agree": 5, "disagree": 0}, "on_each_pair's_order": {"agree": 7, "disagree": 0, "too_close_to_tell": 3}}, "rev-vdW-DF2 against r²SCAN+rVV10": {"on_each_member's_sign": {"agree": 5, "disagree": 0}, "on_each_pair's_order": {"agree": 9, "disagree": 0, "too_close_to_tell": 1}, "mean_difference": 0.034, "mean_absolute_difference_as_percent_of_the_mean_size": 5.1, "mean_absolute_difference_in_changes_between_members_as_percent_of_their_mean_size": 13.3}, "RPBE-D3 against r²SCAN+rVV10": {"on_each_member's_sign": {"agree": 5, "disagree": 0}, "on_each_pair's_order": {"agree": 9, "disagree": 0, "too_close_to_tell": 1}, "mean_difference": -0.078, "mean_absolute_difference_as_percent_of_the_mean_size": 11.6, "mean_absolute_difference_in_changes_between_members_as_percent_of_their_mean_size": 25.7}, "HSE06-D3 against r²SCAN+rVV10": {"on_each_member's_sign": {"agree": 5, "disagree": 0}, "on_each_pair's_order": {"agree": 7, "disagree": 0, "too_close_to_tell": 3}, "mean_difference": -0.376, "mean_absolute_difference_as_percent_of_the_mean_size": 56.0, "mean_absolute_difference_in_changes_between_members_as_percent_of_their_mean_size": 45.7}, "ωB97M-V against r²SCAN+rVV10": {"on_each_member's_sign": {"agree": 5, "disagree": 0}, "on_each_pair's_order": {"agree": 9, "disagree": 0, "too_close_to_tell": 1}, "mean_difference": -0.138, "mean_absolute_difference_as_percent_of_the_mean_size": 20.5, "mean_absolute_difference_in_changes_between_members_as_percent_of_their_mean_size": 15.2}}}]}